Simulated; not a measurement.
{"formula": "Y5AlGe5", "space_group": "Cmcm", "property": "Bader charges", "method": {"name": "r²SCAN, with Bader's analysis of the density", "program": "our DFT code", "known_error": "In our tests on over 100 crystals, our DFT code's and VASP's mean charges of an element differed by 0.01 e in the median, and by about 0.3 e at most, in perchlorates, where our DFT code's match a calculation with all the electrons."}, "notes": ["Sites are numbered by element in the order of the structure's list, and are given only where an element's atoms differ by 0.05 e or more.", "A Bader charge is not an oxidation state: in a salt it's usually smaller, and in an alloy it also counts how the atoms share the space.", "Our own script averages the atoms' charges, and gives any maximum of the density on a bond between two like atoms of a non-metal or metalloid to those atoms.", "Electrons between the atoms, as in an electride, count as an atom's unless the density has a maximum there."], "values": {"mean_charges_e": {"Y": 1.54, "Al": 0.43, "Ge": -1.63}, "charges_of_unlike_sites_e": {"Ge1": -1.53, "Ge2": -1.49, "Ge3": -1.81}, "mean_basin_volumes_Å3": {"Y": 16.8, "Al": 18.1, "Ge": 28.1}}, "structure": {"cell": {"a": 4.191, "b": 10.663, "c": 21.749}, "sites": [["Y", "4c", 0, 0.2975, 0.25], ["Y", "8f", 0, 0.019, 0.1563], ["Y", "8f", 0, 0.3012, 0.064], ["Al", "4a", 0, 0, 0], ["Ge", "4c", 0, 0.5726, 0.25], ["Ge", "8f", 0, 0.2564, 0.6588], ["Ge", "8f", 0, 0.4089, 0.5639]], "relaxed_in": "r²SCAN", "starting_structure": "a guess, made by putting other elements into another crystal's structure, and relaxing or resizing it with learned potentials"}, "ground_state": {"method": "r²SCAN", "program": "our DFT code", "energy_above_hull_meV_per_atom": 5, "magnetic_order": "none"}, "run_times": {"this_property": ["Our DFT code, r²SCAN single point with Bader charges (22 atoms, 192 k-points): 29 s on 16 vCPUs (AMD EPYC)."]}}